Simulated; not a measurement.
{"formula": "Fr2LiTlBr6", "space_group": "Fm-3m", "property": "effective masses", "method": {"name": "r²SCAN+rVV10 without spin–orbit coupling or phonons, as the bare bands' conductivity masses, averaged over each edge's carriers at 300 K", "program": "The DFT code and BoltzTraP2 26.3.1", "known_error": "In our tests against HSE06 with spin–orbit coupling, r²SCAN's mean masses were 8% off for the electrons of 12 semiconductors and 13% off for the holes of nine, which were mostly too light."}, "notes": ["The distance to the next band is the least at one k-point, among the states within 0.1 eV of the edge.", "Spin–orbit coupling on its heavy atoms can change the masses markedly.", "Spin–orbit coupling splits a degenerate valence top, and in our tests on nine cubic crystals made the holes' density-of-states mass 1.8 times lighter.", "The remaining notes are on the crystal's structure and ground state.", "Nearly all the compounds of Fr from which the hull is built are copies of like elements' compounds, so a missing competing phase is likelier than usual."], "caution": "The crystal's structure or ground state is in some doubt; see the notes after the results.", "structure": {"cell": {"a": 10.98}, "sites": [["Fr", "8c", 0.25, 0.25, 0.25], ["Li", "4a", 0, 0, 0], ["Tl", "4b", 0.5, 0.5, 0.5], ["Br", "24e", 0.249, 0, 0]], "relaxed_in": "r²SCAN+rVV10", "starting_structure": "a guess, made by putting other elements into another crystal's structure, with its cell estimated from like compounds, by learned potentials and a fit to DFT's volumes"}, "values": {"electron_mass_mₑ": 0.31, "electron_density_of_states_mass_mₑ": 0.29, "effective_density_of_conduction_states_at_300_K_per_cm3": 4e+18, "conduction_bottom_at": "Γ", "distance_to_the_next_conduction_band_eV": 4.49, "hole_mass_mₑ": 1.8, "hole_density_of_states_mass_mₑ": 6.9, "effective_density_of_valence_states_at_300_K_per_cm3": 4.5e+20, "valence_top_at": "Γ", "distance_to_the_next_valence_band_eV": 0.0}, "ground_state": {"method": "r²SCAN+rVV10", "program": "dft", "energy_above_hull_meV_per_atom": 3, "magnetic_order": "none"}, "notes_on_the_results": {"notes": ["Three bands meet at the valence top, to within 5 meV.", "The remaining notes are on the crystal's structure and ground state.", "At its size, the gap in r²SCAN+rVV10 is typically 20 to 40% too narrow, by our tests, and can be under half the real one."]}, "run_times": {"this_property": ["r²SCAN+rVV10 single point with band energies, 3 runs (10 atoms, 4×4×4 k-mesh): from 9 s (bands at 13 k-points) to 20 s (bands at 1 k-point) on 4 vCPUs, summing to 40 s.", "r²SCAN+rVV10 single point with band energies, 4 runs (10 atoms, 4×4×4 k-mesh): from 15 s (bands at 84 k-points) to 33 s (bands at 320 k-points) on 16 vCPUs (Intel Xeon), summing to 1.7 min.", "BoltzTraP2, band interpolation and Boltzmann transport (10 atoms, 9 bands, 295 irreducible k-points): 7 s on 4 vCPUs (AMD EPYC).", "Together these used 30 vCPU-minutes."]}}